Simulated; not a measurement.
{"material": "Fm-3m BaS(100) on Pnna GeAsSe(001)", "family": "junctions of semiconductors and insulators", "design": {"substrate": "GeAsSe", "film": "BaS", "fit": 1}, "method": "One abrupt interface between two stoichiometric slabs in vacuum, at 0 K, with the film strained to the substrate. Indices are on the axes of each space group's standard setting. Each crystal was relaxed beforehand in r²SCAN+rVV10 in VASP. The learned potential PET-MAD ranked its faces and endings, and with D3 chose the arrangement, and but for magnetic metals and some other magnets set the film's thinning and inner displacements and each slab's far face, which DFT holds as they are. r²SCAN+rVV10 in our DFT code (PAW, 480 eV, dipole correction) relaxed up to 6 Å on each side of the interface, and the same atoms of each slab alone, for up to three pairs of endings. The values are those of the pair with the highest work of separation less the cost of its two cuts, which is the potential's less what the bare slabs gain in DFT. Band edges are those of the unstrained bulk crystals in HSE06, plus any spin–orbit shift from r²SCAN in VASP, lined up by the atoms' potentials in each slab's middle, and followed to the interface along any field there.", "check_against_measurements": {"summary": "The valence offsets were compared with published measurements on 103 pairs, whatever face was measured, and the conduction offsets on 40, many of them derived from measured gaps. They were 0.91 and 0.93 eV off (root mean square). Half of the valence offsets were within 0.38 eV, but 19 missed by over 1 eV, and the worst by 3.9 eV. Sorted afterwards, those with a face that is said to be made neutral by a partly filled plane, or with a warning of a field, did no better than predicting no change, and those with a gap of over 6 eV were about 1.2 eV off. The work and the dipole are unchecked. About a fifth of the library was added after this comparison: most of its magnets, ordered alloys and semimetals, every crystal of over 24 atoms, and those with Pr, Nd or a noble gas.", "properties": {"valence offset": {"bar": "missed, with a mean error in a change of 0.92 eV, against a bar of 0.35 and 1.76 for predicting no change", "least_change_taken_as_resolved": "0.95 eV"}, "conduction offset": {"bar": "missed, with a mean error in a change of 0.70 eV, against a bar of 0.35 and 1.42 for predicting no change", "least_change_taken_as_resolved": "0.95 eV"}}}, "known_limit": "Our DFT code often warns that a k-mesh, which is shifted off Γ, lacks the crystal's symmetry. For 107 bulk crystals with that warning, the HSE06 gaps were within 0.1 eV of VASP's. Its effect on the slabs is untested.", "warnings": ["Nothing tests how far the two crystals would react in time, or whether this interface could be grown. Other faces, endings or oxygen contents can give very different values."], "substrate": {"formula": "GeAsSe", "space_group": "Pnna", "lattice_lengths_A": [5.091, 10.189, 11.843], "face": "(001)", "cells_in_the_ending": 1, "outer_planes_before_relaxing": "As₂Se₂, Ge₃ at 1.6 Å, Ge at 1.8 Å", "on_the_relaxed_bare_face": "each element's outermost atom lies at a depth of 0.0 Å for Se, 0.3 Å for As and 1.5 Å for Ge", "hse06_gap_eV": 2.28, "r2scan_rvv10_gap_without_spin_orbit_coupling_eV": 1.83, "spin_orbit_coupling_included": true, "bare_ionisation_energy_eV": 6.04, "bare_electron_affinity_eV": 3.76}, "film": {"formula": "BaS", "space_group": "Fm-3m", "lattice_lengths_A": [6.388, 6.388, 6.388], "face": "(100)", "cells_in_the_ending": 1, "outer_planes_before_relaxing": "BaS, BaS at 3.2 Å", "on_the_relaxed_bare_face": "each element's outermost atom lies at a depth of 0.0 Å for Ba and 0.0 Å for S", "note": "The lattice lengths are the unstrained crystal's, and the bare levels the strained film's.", "hse06_gap_eV": 3.07, "r2scan_rvv10_gap_without_spin_orbit_coupling_eV": 2.5, "spin_orbit_coupling_included": true, "bare_ionisation_energy_eV": 5.0, "bare_electron_affinity_eV": 1.94}, "fit": "5 cells of BaS(100) on 2 of GeAsSe(001), with [031] along [100], in 103.7 Å² and 156 atoms; the film is strained by +0.9% and +0.8% in the plane and −0.1% along its normal", "values": {"valence_offset_eV": 0.51, "conduction_offset_eV": 1.29, "work_of_separation_J_per_m2": 0.35, "shortest_distance_across_A": 3.29, "interface_dipole_eV": -0.53, "alignment": "staggered (type II), with the lower conduction edge in GeAsSe and the higher valence edge in BaS"}, "standard_errors": {}, "definitions": {"valence_offset_eV": "The film's valence edge less the substrate's.", "conduction_offset_eV": "The film's conduction edge less the substrate's.", "work_of_separation_J_per_m2": "The energy to part the interface into two relaxed slabs, with the film still strained.", "shortest_distance_across_A": "The shortest distance between an atom of the substrate and one of the film.", "interface_dipole_eV": "How far joining raises the film's levels against the substrate's, from where a common vacuum level puts them."}, "search": ["the learned potential PET-MAD, with D3's dispersion, relaxed 32 placings, and has a work of separation of 0.43 J/m² for this one", "GeAsSe ends, before relaxing and in one cell of its face, in As₂Se₂, Ge₃ at 1.6 Å, Ge at 1.8 Å", "BaS ends, before relaxing and in one cell of its face, in BaS, BaS at 3.2 Å"], "other_endings": [], "bonding": "shortest distance across 3.29 Å (S–Se, the film's atom first); contacts within 1.17 times their covalent radii and 0.7 Å of both atoms' shortest: Ba–As 1.9 per nm² at 3.54–3.58 Å, Ba–Se 4.8 per nm² at 3.68–3.89 Å", "structure": {"cell_A": [[10.182, 0.0, 0.0], [0.0, 10.189, 0.0], [0.0, 0.0, 53.76]], "symbols": "Se Se As As Ge Ge Ge Ge As As Se Se Se Se As As Ge Ge Ge Ge As As Se Se Se Se As As Ge Ge Ge Ge As As Se Se Se Se As As Ge Ge Ge Ge As As Se Se Se Se As As Ge Ge Ge Ge As As Se Se Se Se As As Ge Ge Ge Ge As As Se Se Se Se As As Ge Ge Ge Ge As As Se Se Se Se As As Ge Ge Ge Ge As As Se Se Ba S Ba S Ba S Ba S Ba S Ba S Ba S Ba S Ba S Ba S Ba S Ba S Ba S Ba S Ba S Ba S Ba S Ba S Ba S Ba S Ba S Ba S Ba S Ba S Ba S Ba S Ba S Ba S Ba S Ba S", "substrate_atoms": 96, "positions_from_the_learned_potential_A": [[4.74, 1.58, 6.8], [2.9, 8.61, 6.8], [0.4, 5.96, 7.07], [2.15, 4.23, 7.08], [3.82, 10.19, 8.28], [1.52, 7.64, 8.48], [1.03, 2.56, 8.47], [3.82, 5.1, 8.68], [0.41, 9.31, 9.88], [2.15, 0.88, 9.87], [4.72, 3.49, 10.15], [2.92, 6.7, 10.15], [0.36, 6.69, 12.78], [2.18, 3.5, 12.78], [4.69, 0.87, 13.01], [2.95, 9.32, 13.01], [1.27, 5.09, 14.26], [3.6, 2.55, 14.44], [4.04, 7.64, 14.44], [1.27, 0.0, 14.61], [4.69, 4.22, 15.86], [2.95, 5.97, 15.86], [0.36, 8.6, 16.1], [2.18, 1.59, 16.1], [4.73, 1.59, 18.7], [2.91, 8.6, 18.7], [0.4, 5.97, 18.93], [2.15, 4.22, 18.93], [3.82, 0.0, 20.18], [1.5, 7.64, 20.36], [1.05, 2.55, 20.36], [3.82, 5.09, 20.54], [0.4, 9.32, 21.79], [2.15, 0.87, 21.79], [4.73, 3.5, 22.02], [2.91, 6.69, 22.02], [0.35, 6.72, 24.72], [2.2, 3.55, 24.58], [4.76, 0.87, 24.86], [2.96, 9.34, 24.84], [1.29, 5.08, 26.13], [3.65, 2.6, 26.21], [4.04, 7.62, 26.22], [1.35, 0.06, 26.48], [4.72, 4.23, 27.7], [2.96, 5.97, 27.7], [0.47, 8.71, 28.08], [2.33, 1.65, 27.95], [9.83, 1.58, 6.8], [7.99, 8.61, 6.8], [5.49, 5.96, 7.07], [7.24, 4.23, 7.08], [8.91, 10.19, 8.28], [6.61, 7.64, 8.48], [6.12, 2.56, 8.47], [8.91, 5.1, 8.68], [5.5, 9.31, 9.88], [7.24, 0.88, 9.87], [9.81, 3.49, 10.15], [8.02, 6.7, 10.15], [5.46, 6.69, 12.78], [7.27, 3.5, 12.78], [9.78, 0.87, 13.01], [8.04, 9.32, 13.01], [6.36, 5.09, 14.26], [8.69, 2.55, 14.44], [9.13, 7.64, 14.44], [6.36, 0.0, 14.61], [9.78, 4.22, 15.86], [8.04, 5.97, 15.86], [5.46, 8.6, 16.1], [7.27, 1.59, 16.1], [9.82, 1.59, 18.7], [8.0, 8.6, 18.7], [5.49, 5.97, 18.93], [7.24, 4.22, 18.93], [8.91, 0.0, 20.18], [6.59, 7.64, 20.36], [6.14, 2.55, 20.36], [8.91, 5.09, 20.54], [5.49, 9.32, 21.79], [7.24, 0.87, 21.79], [9.82, 3.5, 22.02], [8.0, 6.69, 22.02], [5.5, 6.66, 24.6], [7.33, 3.5, 24.74], [9.78, 0.91, 24.98], [8.07, 9.3, 24.99], [6.4, 5.13, 26.15], [8.67, 2.53, 26.44], [9.21, 7.69, 26.44], [6.34, 10.16, 26.53], [9.82, 4.23, 27.76], [8.08, 5.97, 27.76], [5.36, 8.55, 27.98], [7.26, 1.49, 28.11], [8.05, 3.14, 46.96], [9.07, 0.08, 46.96], [9.07, 0.07, 43.84], [8.05, 3.13, 43.84], [8.04, 3.13, 40.64], [9.06, 0.07, 40.64], [9.06, 0.07, 37.44], [8.04, 3.13, 37.44], [8.04, 3.12, 34.22], [9.06, 0.08, 34.25], [9.05, 0.07, 30.98], [8.03, 3.17, 31.13], [10.08, 7.21, 46.96], [0.92, 4.16, 46.96], [0.92, 4.15, 43.84], [10.08, 7.21, 43.84], [10.08, 7.21, 40.64], [0.92, 4.15, 40.64], [0.92, 4.15, 37.44], [10.08, 7.21, 37.44], [10.08, 7.21, 34.22], [0.91, 4.15, 34.27], [0.91, 4.12, 31.08], [10.06, 7.15, 31.13], [3.97, 5.18, 46.96], [4.99, 2.12, 46.96], [4.99, 2.11, 43.84], [3.97, 5.17, 43.84], [3.97, 5.17, 40.64], [4.99, 2.11, 40.64], [4.99, 2.11, 37.44], [3.97, 5.17, 37.44], [3.97, 5.17, 34.24], [4.98, 2.12, 34.24], [4.98, 2.12, 30.97], [3.96, 5.17, 31.17], [6.01, 9.25, 46.96], [7.03, 6.19, 46.96], [7.03, 6.19, 43.84], [6.01, 9.24, 43.84], [6.01, 9.24, 40.64], [7.03, 6.19, 40.64], [7.03, 6.19, 37.44], [6.01, 9.24, 37.44], [6.0, 9.26, 34.24], [7.02, 6.19, 34.27], [7.0, 6.22, 31.1], [6.02, 9.28, 31.2], [1.94, 1.1, 46.96], [2.96, 8.23, 46.96], [2.96, 8.23, 43.84], [1.94, 1.09, 43.84], [1.94, 1.09, 40.64], [2.95, 8.23, 40.64], [2.95, 8.23, 37.44], [1.94, 1.09, 37.44], [1.93, 1.08, 34.24], [2.95, 8.22, 34.24], [2.94, 8.22, 30.96], [1.9, 1.06, 31.2]], "relaxed_positions_A": [[4.74, 1.58, 6.8], [2.9, 8.61, 6.8], [0.4, 5.96, 7.07], [2.15, 4.23, 7.08], [3.82, 10.19, 8.28], [1.52, 7.64, 8.48], [1.03, 2.56, 8.47], [3.82, 5.1, 8.68], [0.41, 9.31, 9.88], [2.15, 0.88, 9.87], [4.72, 3.49, 10.15], [2.92, 6.7, 10.15], [0.36, 6.69, 12.78], [2.18, 3.5, 12.78], [4.69, 0.87, 13.01], [2.95, 9.32, 13.01], [1.27, 5.09, 14.26], [3.6, 2.55, 14.44], [4.04, 7.64, 14.44], [1.27, 0.0, 14.61], [4.69, 4.22, 15.86], [2.95, 5.97, 15.86], [0.36, 8.6, 16.1], [2.18, 1.59, 16.1], [4.73, 1.59, 18.7], [2.91, 8.6, 18.7], [0.4, 5.97, 18.93], [2.15, 4.22, 18.93], [3.82, 0.0, 20.18], [1.5, 7.64, 20.36], [1.05, 2.55, 20.36], [3.82, 5.09, 20.54], [0.4, 9.32, 21.79], [2.15, 0.87, 21.79], [4.73, 3.5, 22.02], [2.91, 6.69, 22.02], [0.37, 6.76, 24.71], [2.17, 3.52, 24.56], [4.75, 0.85, 24.88], [2.95, 9.35, 24.87], [1.29, 5.07, 26.09], [3.63, 2.59, 26.2], [4.05, 7.62, 26.23], [1.34, 0.04, 26.53], [4.71, 4.24, 27.68], [2.96, 5.96, 27.68], [0.45, 8.67, 28.11], [2.33, 1.65, 27.97], [9.83, 1.58, 6.8], [7.99, 8.61, 6.8], [5.49, 5.96, 7.07], [7.24, 4.23, 7.08], [8.91, 10.19, 8.28], [6.61, 7.64, 8.48], [6.12, 2.56, 8.47], [8.91, 5.1, 8.68], [5.5, 9.31, 9.88], [7.24, 0.88, 9.87], [9.81, 3.49, 10.15], [8.02, 6.7, 10.15], [5.46, 6.69, 12.78], [7.27, 3.5, 12.78], [9.78, 0.87, 13.01], [8.04, 9.32, 13.01], [6.36, 5.09, 14.26], [8.69, 2.55, 14.44], [9.13, 7.64, 14.44], [6.36, 0.0, 14.61], [9.78, 4.22, 15.86], [8.04, 5.97, 15.86], [5.46, 8.6, 16.1], [7.27, 1.59, 16.1], [9.82, 1.59, 18.7], [8.0, 8.6, 18.7], [5.49, 5.97, 18.93], [7.24, 4.22, 18.93], [8.91, 0.0, 20.18], [6.59, 7.64, 20.36], [6.14, 2.55, 20.36], [8.91, 5.09, 20.54], [5.49, 9.32, 21.79], [7.24, 0.87, 21.79], [9.82, 3.5, 22.02], [8.0, 6.69, 22.02], [5.51, 6.68, 24.59], [7.31, 3.46, 24.73], [9.78, 0.9, 24.99], [8.07, 9.31, 25.01], [6.4, 5.13, 26.12], [8.67, 2.53, 26.44], [9.21, 7.68, 26.44], [6.35, 10.17, 26.57], [9.82, 4.24, 27.75], [8.07, 5.96, 27.75], [5.36, 8.55, 28.0], [7.28, 1.53, 28.13], [8.03, 3.14, 46.93], [9.05, 0.08, 46.94], [9.05, 0.08, 43.81], [8.03, 3.13, 43.82], [8.03, 3.13, 40.61], [9.04, 0.08, 40.61], [9.04, 0.08, 37.42], [8.03, 3.13, 37.42], [8.02, 3.13, 34.21], [9.04, 0.08, 34.21], [9.04, 0.08, 31.01], [8.03, 3.17, 31.07], [10.07, 7.22, 46.93], [0.9, 4.16, 46.94], [0.9, 4.15, 43.81], [10.06, 7.21, 43.82], [10.06, 7.21, 40.61], [0.9, 4.15, 40.61], [0.9, 4.15, 37.42], [10.06, 7.21, 37.42], [10.07, 7.22, 34.22], [0.89, 4.15, 34.23], [0.9, 4.13, 31.09], [10.05, 7.16, 31.09], [3.96, 5.18, 46.93], [4.98, 2.12, 46.94], [4.98, 2.12, 43.81], [3.95, 5.17, 43.82], [3.95, 5.17, 40.61], [4.97, 2.12, 40.61], [4.97, 2.12, 37.42], [3.95, 5.17, 37.42], [3.95, 5.17, 34.23], [4.97, 2.12, 34.2], [4.96, 2.13, 31.02], [3.95, 5.18, 31.12], [5.99, 9.26, 46.93], [7.01, 6.2, 46.94], [7.01, 6.19, 43.81], [5.99, 9.25, 43.82], [5.99, 9.25, 40.61], [7.01, 6.19, 40.61], [7.01, 6.19, 37.42], [5.99, 9.25, 37.42], [5.99, 9.26, 34.24], [7.01, 6.19, 34.23], [6.99, 6.22, 31.11], [6.01, 9.29, 31.16], [1.92, 1.1, 46.93], [2.94, 8.24, 46.94], [2.94, 8.23, 43.81], [1.92, 1.1, 43.82], [1.92, 1.1, 40.61], [2.94, 8.23, 40.61], [2.94, 8.23, 37.42], [1.92, 1.1, 37.42], [1.92, 1.09, 34.24], [2.94, 8.22, 34.19], [2.93, 8.23, 31.02], [1.88, 1.06, 31.17]], "largest_force_eV_per_A": 0.041}, "run_times": ["structure search with the learned potential PET-MAD and D3 (156 atoms): 215 s on 16 vCPUs (AMD EPYC).", "r²SCAN+rVV10 potentials and edges of a bulk crystal in our DFT code, 2 runs (2 to 24 atoms): 5 to 32 s each on 16 vCPUs (AMD EPYC, Intel Xeon).", "HSE06 band edges of a bulk crystal in our DFT code (24 atoms): 33 s on 60 vCPUs (Intel Xeon).", "HSE06 band edges of a bulk crystal in our DFT code (2 atoms): 8 s on 16 vCPUs (AMD EPYC).", "r²SCAN+rVV10 relaxation of a slab in our DFT code, 3 runs (60 to 156 atoms): 49 to 441 s each on 16 vCPUs (Intel Xeon).", "r²SCAN+rVV10 single point of a slab in our DFT code, 3 runs (60 to 156 atoms): 53 to 189 s each on 16 vCPUs (AMD EPYC, Intel Xeon)."]}